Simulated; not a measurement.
{"property": "how strain changes a point defect's energies", "host": "diamond", "formula": "C", "defect": "an interstitial C", "symbol": "C_i", "method": "Plane-wave PAW DFT, in a supercell of 256 sites with one k-point away from Γ, Gaussian smearing of 0.01 eV and no symmetry, at 0 K and without vibrations, dispersion or spin–orbit coupling. Each charge starts from its own lowest site, structure and spin, which a search of many sites, rebonded shapes and random moves had found in r²SCAN and HSE06, without strain and with an older build. Other low shapes or spins were tried again here, and any that came lower was taken. HSE06 relaxed the atoms to 0.005 eV/Å without strain, and to 0.01 at each strain of the series. DD-r²SCAN and r²SCAN each moved the atoms again, without strain. Each method has its own lattice and elastic constants, and its cutoff's middle is 390 eV in HSE06, 450 eV in DD-r²SCAN and 450 eV in r²SCAN. DD-r²SCAN is a dielectric-dependent global hybrid on r²SCAN, whose 17.3% of exact exchange is the inverse of r²SCAN's optical permittivity. G₀W₀ gives only the slope of the host's gap, on r²SCAN's orbitals and lattice and among 6×6×6 k-points. Each relaxed cell was searched for lower electronic states, with an open shell's net spin held. A strained one starts from the unstrained structure and magnetic order, so another form may come lower under strain. Dipoles come from the stress less the perfect supercell's, averaged over the defect's own symmetry. Charged formation energies have Kumagai and Oba's correction, with r²SCAN's static permittivity and its slope in the strain. Their dipoles take the band edge's own slope, in place of the program's estimated offset.", "known_error": "Against measurements, and as a share of their mean size, HSE06 missed the volumes of 12 dopants in Si, Ge, GaAs and diamond by 20% on average, the pressure shifts of 16 levels in Si, Ge, GaAs and InP by 19%, and the traceless dipoles of 6 defects in Si and diamond by 26%, with every clear sign right. Most of those levels' shifts are largely the band's own. No other host was checked, and so no oxide or nitride.", "definitions": "Strain and stress are positive in tension. The conventional cell's a lies along x and its b in the plane of x and y, and tensors are listed as xx, yy, zz, yz, xz and xy. The elastic dipole is minus the formation energy's slope in the strain, with the atoms' chemical potentials fixed. The relaxation volume is that energy's slope in the pressure, where 1 Å³ is 6.24 meV/GPa. It's the crystal's change of volume at a fixed number of sites. An atom's listed neighbours are only its nearest, and may leave out bonds that are over about a tenth longer. A charged defect's values depend on where its electrons go, and have the Fermi level tied to the valence band's top unless they name the conduction band. Where a strain splits either edge, dipoles and slopes take its mean, while the series takes the highest valence state and the lowest conduction one. Under biaxial strain the crystal is a film on the named plane with a free face, and under uniaxial stress a bar along the named direction with free sides, both by linear elasticity. Planes or directions that are alike in HSE06 are listed apart where another method tells them apart. They may be alike only by chance. Otherwise that method's state has less symmetry, or a slight distortion was averaged away in HSE06, and then which of them is singled out is arbitrary. Slopes are for the printed orientation under each equivalent plane or direction. The series takes at each sign the one that lowers the energy most, as if the defect could turn. Each charge is oriented and turned by itself, so the difference of two charges' printed slopes needn't be a level's.", "notes": ["At the charge 0: Another spin lay close in the search, so the spin is uncertain.", "By the search it can also take the charge -2, at which it wasn't strained."], "host_crystal": {"space_group": "Fd-3m", "a_b_c_Å": {"HSE06": [3.545, 3.545, 3.545], "DD-r²SCAN": [3.546, 3.546, 3.546], "r²SCAN": [3.56, 3.56, 3.56]}, "volume_per_atom_Å3": {"HSE06": 5.57, "DD-r²SCAN": 5.57, "r²SCAN": 5.64}, "bulk_modulus_GPa": {"HSE06": 471, "DD-r²SCAN": 471, "r²SCAN": 451}, "elastic_constants_in_HSE06_GPa": {"C11": 1138, "C12": 137, "C44": 609}, "band_gap_eV": {"HSE06": 5.33, "DD-r²SCAN": 5.62, "r²SCAN": 4.36}, "gap_under_pressure_meV_per_GPa": {"HSE06": 5.3, "DD-r²SCAN": 5.4, "r²SCAN": 5.1, "G₀W₀": 6.2}, "dipole_to_add_per_unit_charge_for_the_conduction_band_in_HSE06_eV": [2.5, 2.5, 2.5, 0.0, 0.0, 0.0]}, "states": [{"charge": 1, "net_spin_μB": 1, "structure_in_HSE06": {"point_group_within_0.04_Å": "222", "in_words": "One C has 3 C at 1.28 to 1.41 Å, and lies 0.64 Å from a site of C, which in the perfect crystal has 4 neighbours at a mean 1.53 Å. A second has the same distances. The largest moments, in μB, are 0.28 on C and 0.28 on C.", "nearest_atoms_Å": ["C 0.00 0.64 0.00", "C 0.00 -0.64 0.00", "C 0.98 1.09 0.91", "C 0.98 -1.09 -0.91", "C -0.98 1.09 -0.91", "C -0.98 -1.09 0.91"]}, "Bader_charges_and_volumes_in_HSE06": "C -0.09 e and 5.4 Å³; C -0.09 e and 5.4 Å³", "elastic_dipole_eV": {"HSE06": [26.0, 54.7, 10.0, 0.0, 0.0, 0.0], "DD-r²SCAN": [26.1, 56.0, 9.8, 0.0, 0.0, 0.0], "r²SCAN": [25.3, 55.1, 9.8, 0.0, 0.0, 0.0]}, "relaxation_volume_Å3": {"HSE06": 10.3, "DD-r²SCAN": 10.4, "r²SCAN": 10.7}, "relaxation_volume_with_the_Fermi_level_at_the_conduction_band_Å3": {"HSE06": 11.1, "DD-r²SCAN": 11.3, "r²SCAN": 11.5}, "slopes_of_the_formation_energy": {"meV_per_%_of_biaxial_strain": {"(0 0 1)": {"HSE06": -782, "DD-r²SCAN": -799, "r²SCAN": -783}, "(0 1 0)": {"HSE06": -228, "DD-r²SCAN": -235, "r²SCAN": -232}, "(1 0 0)": {"HSE06": -584, "DD-r²SCAN": -600, "r²SCAN": -594}}, "meV_per_%_of_strain_under_uniaxial_stress": {"[1 1 0], [1 -1 0]": {"HSE06": -387, "DD-r²SCAN": -395, "r²SCAN": -386}, "[1 0 -1], [1 0 1]": {"HSE06": -113, "DD-r²SCAN": -117, "r²SCAN": -115}, "[0 1 1], [0 1 -1]": {"HSE06": -289, "DD-r²SCAN": -297, "r²SCAN": -293}}}}, {"charge": 0, "net_spin_μB": 0, "structure_in_HSE06": {"point_group_within_0.04_Å": "-42m", "in_words": "One C has 3 C at 1.29 to 1.41 Å, and lies 0.65 Å from a site of C, which in the perfect crystal has 4 neighbours at a mean 1.53 Å. A second has the same distances. The largest moments, in μB, are 0.42 on C and -0.42 on C.", "nearest_atoms_Å": ["C 0.00 0.65 0.00", "C 0.00 -0.65 0.00", "C 0.94 1.11 0.94", "C 0.94 -1.11 -0.94", "C -0.94 1.11 -0.94", "C -0.94 -1.11 0.94"]}, "Bader_charges_and_volumes_in_HSE06": "C -0.10 e and 5.4 Å³; C -0.10 e and 5.4 Å³", "elastic_dipole_eV": {"HSE06": [16.4, 59.5, 16.4, 0.0, 0.0, 0.0], "DD-r²SCAN": [16.4, 60.9, 16.4, 0.0, 0.0, 0.0], "r²SCAN": [15.9, 59.7, 15.9, 0.0, 0.0, 0.0]}, "relaxation_volume_Å3": {"HSE06": 10.5, "DD-r²SCAN": 10.6, "r²SCAN": 10.8}, "slopes_of_the_formation_energy": {"meV_per_%_of_biaxial_strain": {"(0 0 1), (1 0 0)": {"HSE06": -720, "DD-r²SCAN": -737, "r²SCAN": -722}, "(0 1 0)": {"HSE06": -185, "DD-r²SCAN": -193, "r²SCAN": -191}}, "meV_per_%_of_strain_under_uniaxial_stress": {"[1 1 0], [1 -1 0], [0 1 1], [0 1 -1]": {"HSE06": -357, "DD-r²SCAN": -365, "r²SCAN": -356}, "[1 0 -1], [1 0 1]": {"HSE06": -92, "DD-r²SCAN": -96, "r²SCAN": -94}}}}, {"charge": -1, "net_spin_μB": 1, "structure_in_HSE06": {"point_group_within_0.04_Å": "222", "in_words": "One C has 3 C at 1.29 to 1.40 Å, and lies 0.65 Å from a site of C, which in the perfect crystal has 4 neighbours at a mean 1.53 Å. A second has the same distances. The largest moments, in μB, are 0.26 on C and 0.26 on C.", "nearest_atoms_Å": ["C 0.00 0.65 0.00", "C 0.00 -0.65 0.00", "C 0.90 1.12 0.96", "C 0.90 -1.12 -0.96", "C -0.90 -1.12 0.96", "C -0.90 1.12 -0.96"]}, "Bader_charges_and_volumes_in_HSE06": "C -0.13 e and 5.5 Å³; C -0.13 e and 5.5 Å³", "elastic_dipole_eV": {"HSE06": [7.2, 64.8, 22.2, 0.0, 0.0, 0.0], "DD-r²SCAN": [14.7, 66.8, 14.7, 0.0, -1.2, 0.0], "r²SCAN": [14.2, 65.7, 14.2, 0.0, 1.2, 0.0]}, "relaxation_volume_Å3": {"HSE06": 10.7, "DD-r²SCAN": 10.9, "r²SCAN": 11.1}, "relaxation_volume_with_the_Fermi_level_at_the_conduction_band_Å3": {"HSE06": 9.8, "DD-r²SCAN": 10.0, "r²SCAN": 10.3}, "slopes_of_the_formation_energy": {"meV_per_%_of_biaxial_strain": {"(0 0 1)": {"HSE06": -667, "DD-r²SCAN": -782, "r²SCAN": -768}, "(0 1 0)": {"HSE06": -138, "DD-r²SCAN": -146, "r²SCAN": -142}, "(1 0 0)": {"HSE06": -852, "DD-r²SCAN": -782, "r²SCAN": -768}}, "meV_per_%_of_strain_under_uniaxial_stress": {"[1 1 0], [1 -1 0]": {"HSE06": -330, "DD-r²SCAN": -387, "r²SCAN": -379}, "[1 0 -1]": {"HSE06": -68, "DD-r²SCAN": -84, "r²SCAN": -58}, "[0 1 1], [0 1 -1]": {"HSE06": -422, "DD-r²SCAN": -387, "r²SCAN": -379}, "[1 0 1]": {"HSE06": -68, "DD-r²SCAN": -60, "r²SCAN": -82}}}}], "levels": [{"transition": "(+1/0)", "above_the_valence_band_eV": {"HSE06": 1.09, "DD-r²SCAN": 1.03, "r²SCAN": 0.55}, "growth_of_its_distance_from_the_valence_band_meV_per_GPa": {"HSE06": 1, "DD-r²SCAN": 1, "r²SCAN": 1}, "growth_of_its_distance_from_the_conduction_band_meV_per_GPa": {"HSE06": 4, "DD-r²SCAN": 4, "r²SCAN": 4}}, {"transition": "(0/-1)", "above_the_valence_band_eV": {"HSE06": 4.2, "DD-r²SCAN": 4.47, "r²SCAN": 3.68}, "growth_of_its_distance_from_the_valence_band_meV_per_GPa": {"HSE06": 1, "DD-r²SCAN": 2, "r²SCAN": 2}, "growth_of_its_distance_from_the_conduction_band_meV_per_GPa": {"HSE06": 4, "DD-r²SCAN": 4, "r²SCAN": 3}}], "agreement_of_the_methods": "Each of the defect's volumes and slopes has 3 methods. Of the 24 that aren't close to zero, they agree on every sign, and their range is a median 4% of the largest size.", "series_in_HSE06": {"hydrostatic_pressure": {"volume_change_%": [-1.5, 0.0, 1.5], "pressure_GPa": [7.27, 0.0, -6.85], "band_gap_eV": [5.365, 5.327, 5.29], "charge_+1": {"change_in_formation_energy_meV": [459, 0, -447], "the_same_at_the_conduction_band_meV": [497, 0, -484], "mean_distance_from_C_to_its_3_nearest_C_Å": [1.36, 1.365, 1.369]}, "charge_0": {"change_in_formation_energy_meV": [468, 0, -456], "mean_distance_from_C_to_its_3_nearest_C_Å": [1.364, 1.369, 1.374]}, "charge_-1": {"change_in_formation_energy_meV": [477, 0, -466], "mean_distance_from_C_to_its_3_nearest_C_Å": [1.359, 1.363, 1.368]}, "(+1/0)_above_the_valence_band_eV": [1.1, 1.091, 1.081], "(0/-1)_above_the_valence_band_eV": [4.21, 4.201, 4.192]}, "biaxial_strain_on_(0 0 1)_unless_another_is_named": {"strain_%": [-2.0, -1.0, 0.0, 1.0, 2.0], "stress_GPa": [-26.75, -12.89, 0.0, 11.97, 23.08], "volume_change_per_unit_strain": 1.76, "band_gap_eV": [5.068, 5.2, 5.327, 4.951, 4.59], "rise_of_the_valence_top_beyond_its_mean_slope_meV": [146, 69, 0, 130, 254], "what_spin–orbit_coupling_would_add_to_that_rise_meV": [0, 0, 0, -5, -5], "charge_+1": {"plane": ["(0 1 0)", "(0 1 0)", null, "(0 0 1)", "(0 0 1)"], "change_in_formation_energy_meV": [610, 299, 0, -644, -1275], "the_same_at_the_conduction_band_meV": [351, 172, 0, -1020, -2012], "mean_distance_from_C_to_its_3_nearest_C_Å": [1.352, 1.358, 1.365, 1.37, 1.375]}, "charge_0": {"plane": ["(0 1 0)", "(0 1 0)", null, "(0 0 1)", "(0 0 1)"], "change_in_formation_energy_meV": [384, 189, 0, -726, -1459], "mean_distance_from_C_to_its_3_nearest_C_Å": [1.356, 1.362, 1.369, 1.374, 1.378]}, "charge_-1": {"plane": ["(0 1 0)", "(0 1 0)", null, "(1 0 0)", "(1 0 0)"], "change_in_formation_energy_meV": [145, 72, 0, -970, -1911], "mean_distance_from_C_to_its_3_nearest_C_Å": [1.351, 1.357, 1.363, 1.368, 1.373]}, "(+1/0)_above_the_valence_band_eV": [0.865, 0.981, 1.091, 1.009, 0.907], "(0/-1)_above_the_valence_band_eV": [3.962, 4.085, 4.201, 3.957, 3.75]}, "uniaxial_stress_along_[1 1 0]_unless_another_is_named": {"strain_%": [-1.0, 0.0, 1.0], "stress_GPa": [-12.67, 0.0, 11.93], "volume_change_per_unit_strain": 0.87, "band_gap_eV": [5.246, 5.327, 5.129], "rise_of_the_valence_top_beyond_its_mean_slope_meV": [52, 0, 63], "what_spin–orbit_coupling_would_add_to_that_rise_meV": [-4, 0, -4], "charge_+1": {"direction": ["[1 0 -1]", null, "[1 1 0]"], "change_in_formation_energy_meV": [163, 0, -326], "the_same_at_the_conduction_band_meV": [82, 0, -524], "mean_distance_from_C_to_its_3_nearest_C_Å": [1.361, 1.365, 1.367]}, "charge_0": {"direction": ["[1 0 -1]", null, "[1 1 0]"], "change_in_formation_energy_meV": [93, 0, -360], "mean_distance_from_C_to_its_3_nearest_C_Å": [1.365, 1.369, 1.372]}, "charge_-1": {"direction": ["[1 0 -1]", null, "[0 1 1]"], "change_in_formation_energy_meV": [15, 0, -483], "mean_distance_from_C_to_its_3_nearest_C_Å": [1.361, 1.363, 1.366]}, "(+1/0)_above_the_valence_band_eV": [1.02, 1.091, 1.056], "(0/-1)_above_the_valence_band_eV": [4.124, 4.201, 4.079]}}, "run_times": ["HSE06 relaxation and search for lower states of the perfect supercell, in the DFT code (256 atoms): 571 s on 8 vCPUs (AMD EPYC).", "HSE06 relaxation and search for lower states, in the DFT code, 2 runs (257 atoms): 34 to 40 s each on one H200.", "HSE06 relaxations and searches for lower states under strain of the perfect supercell, in the DFT code, 4 runs (256 atoms): 40 to 60 s each on one H200.", "HSE06 relaxations and searches for lower states under strain of the perfect supercell, in the DFT code, 3 runs (256 atoms): 32 to 60 s each on one H100.", "HSE06 relaxations and searches for lower states under strain, in the DFT code, 2 runs (257 atoms): 129 to 167 s each on one H200.", "r²SCAN relaxation and search for lower states of the perfect supercell, in the DFT code (256 atoms): 114 s on 8 vCPUs (AMD EPYC).", "r²SCAN relaxation, in the DFT code, 2 runs (257 atoms): 77 to 81 s each on 8 vCPUs (AMD EPYC).", "HSE06 relaxation, in the DFT code, 2 runs (257 atoms): 12 to 16 s each on one H200.", "HSE06 relaxation and search for lower states, in the DFT code (257 atoms): 28 s on one H100.", "HSE06 relaxations and searches for lower states under strain, in the DFT code (257 atoms): 111 s on one H100.", "DD-r²SCAN relaxation and search for lower states of the perfect supercell, in the DFT code (256 atoms): 37 s on one H200.", "DD-r²SCAN relaxation and search for lower states, in the DFT code, 3 runs (257 atoms): 31 to 69 s each on one H200.", "r²SCAN relaxation and search for lower states, in the DFT code, 3 runs (257 atoms): 152 to 326 s each on 8 vCPUs (AMD EPYC)."]}